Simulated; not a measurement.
{"formula": "BaPtIn3", "space_group": "P4/nmm", "property": "orbital make-up of the electronic states", "method": {"name": "r²SCAN, with Löwdin's projections of the states", "program": "our DFT code", "known_error": "In our tests on 61 crystals, our DFT code and VASP agreed within 0.05 eV on a centre and 1 point on a share nine times in ten, but another choice of orbitals often changes a share by 10 to 60% of itself, and typically moves a centre by 0.1 eV, or by 0.3 for an early metal's d and 0.7 for a metal's p."}, "notes": ["Our DFT code projects the states on free atoms' orbitals, made orthogonal by Löwdin's method, and our own script averages over energy, so counts and shares are approximate.", "A shell's centre is the mean energy of the middle 80% of its filled states, over all its element's atoms, and its marks are the means around their 10% and 90% points. Its count includes its share of the bonds, so a formally empty shell has one too.", "Energies are from the Fermi level, and states are counted down to −12 eV, or −17 for Ba 5p, In 5s and In 5p. A shell may have gaps between its marks, so its centre is a mean and needn't be a level. Weight in a distant band can pull a mark far out, and the centre too.", "Densities of states are of both spins, and are converged to about 5%, except beside narrow peaks and in dips. Those at the Fermi level are averaged over about 0.1 eV, so beside a steep edge they take in its tail.", "The rest of the states lies in shells that aren't named, such as most elements' outer s, or in no orbital, as between the atoms. Most metals' empty p shells aren't projected on, so their neighbours' counts and shares take in part of that weight.", "The empty d shell of Ba is projected on for the shares, and not for the counts.", "The d shell of Ba is wide enough to take in part of the neighbours' states, so its weight at the Fermi level can be too high.", "These states are calculated without spin–orbit coupling, which would split Ba 5p, In 5p and Pt 5d."], "structure": {"origin_choice": 2, "cell": {"a": 4.842, "c": 11.512}, "sites": [["Ba", "2c", 0.25, 0.25, 0.2384], ["Pt", "2c", 0.25, 0.25, 0.889], ["In", "2a", 0.75, 0.25, 0], ["In", "2b", 0.75, 0.25, 0.5], ["In", "2c", 0.25, 0.25, 0.6575]], "relaxed_in": "r²SCAN", "starting_structure": "a guess, made by putting other elements into another crystal's structure, and relaxing or resizing it with learned potentials"}, "values": {"filled_shells": {"Ba 5p": {"electrons_per_atom": 5.9, "centre_eV": -13.76, "lower_mark_eV": -13.9, "upper_mark_eV": -13.3}, "Pt 5d": {"electrons_per_atom": 9.2, "centre_eV": -2.99, "lower_mark_eV": -4.2, "upper_mark_eV": -1.9}, "In 5s": {"electrons_per_atom": 1.2, "centre_eV": -5.46, "lower_mark_eV": -8.1, "upper_mark_eV": -1.6}, "In 5p": {"electrons_per_atom": 2.2, "centre_eV": -2.82, "lower_mark_eV": -7.5, "upper_mark_eV": -0.4}}, "states_at_the_fermi_level_per_eV_per_atom": 0.53, "mean_states_per_eV_per_atom_in_ranges_from_the_fermi_level": {"−1.5 to 0 eV": 0.46, "−0.3 to 0 eV": 0.51, "0 to 0.3 eV": 0.48, "0 to 1.5 eV": 0.37}, "shares_at_the_fermi_level_percent": {"In 5p": 53, "Ba 5d": 22, "Pt 5d": 10, "In 5s": 8, "the rest": 7}, "states_at_the_fermi_level_per_eV_per_atom_of_its_element": {"Ba 5d": 0.59, "Pt 5d": 0.26, "In 5s": 0.073, "In 5p": 0.46}}, "ground_state": {"method": "r²SCAN", "program": "our DFT code", "energy_above_hull_meV_per_atom": 0, "magnetic_order": "none"}, "notes_on_the_results": {"notes": ["Within 1.5 eV of the Fermi level the density of states, per eV and atom and averaged over about 0.1 eV, is highest (0.54) at the lower end of that range. Within 1.5 eV of the Fermi level it is lowest (0.19) at +1.30 eV."]}, "run_times": {"this_property": ["Our DFT code, r²SCAN single point with density of states, 2 runs (10 atoms, 192 k-points, 1,176-point k-mesh for the density of states): 21 to 22 s each on 16 vCPUs (AMD EPYC).", "Of these, the runs added for the analysis of the shells (methods run: r²SCAN) used 5.6 vCPU-minutes.", "Of these, the runs added for the analysis of the Fermi level (methods run: r²SCAN) used 5.9 vCPU-minutes.", "A calculation may also rest on runs that weren't added for it."]}}